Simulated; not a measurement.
{"material": "amorphous Ge₃₈Se₆₂", "family": "chalcogenide glasses", "design": {"Ge": 38, "As": 0, "Sb": 0, "Si": 0, "Ga": 0, "chalcogens": {"Se": 100}}, "nominal_atomic_percent": {"Ge": 38, "Se": 62.0}, "method": "One small cell of this glass, which a learned potential quenched from the melt. r²SCAN-D3 in the DFT code relaxed the atoms without spin, in a cell whose volume the potential had set, and HSE06 was run on the result. A gap lies between a cell's highest filled and lowest empty levels at Γ. The gap without tail states leaves about four orbitals per hundred atoms out of each band. The formation energy is from the elements' crystals, with no correction. The quench is many orders of magnitude faster than any real melt's, and the glass has no hydrogen or pores, so a deposited film may be denser or lighter. This composition may crystallise or unmix when it is really melted. In tests r²SCAN-D3 lowered the potential's resting cells by 20 to 75 meV/atom, so the potential's structures are approximate.", "check_against_measurements": "None of these values has been checked against measurements.", "atoms_in_the_cell": {"Ge": 30, "Se": 49}, "shows_crystalline_order": false, "formation_energy_ev_per_atom": -0.168, "r2scan_gap_ev": 0.787, "r2scan_gap_without_tail_states_ev": 1.392, "hse06_gap_ev": 1.126, "hse06_gap_without_tail_states_ev": 1.852, "relaxation": {"converged": true, "steps": 14, "energy_change_ev": -1.639, "largest_force_left_ev_per_angstrom": 0.047}, "structure_from_the_learned_potential": {"cubic_cell_side_angstrom": 13.29, "positions_angstrom": {"Ge": [[6.767, 3.038, 9.138], [3.485, 2.566, 0.841], [12.477, 10.142, 11.422], [10.087, 11.07, 0.661], [0.966, 2.35, 3.954], [11.0, 4.892, 11.025], [7.101, 2.49, 1.503], [11.184, 13.123, 10.791], [2.613, 12.187, 4.929], [4.777, 9.609, 12.682], [11.635, 7.689, 0.893], [3.331, 2.864, 10.916], [8.237, 1.62, 12.075], [10.538, 11.612, 7.573], [2.244, 12.797, 8.94], [7.558, 6.687, 5.404], [0.136, 5.899, 3.63], [9.091, 0.098, 2.67], [8.46, 11.154, 5.328], [6.629, 8.357, 10.594], [2.125, 4.896, 6.36], [9.013, 8.059, 2.844], [1.492, 8.958, 10.757], [0.654, 10.278, 7.327], [3.815, 10.101, 2.849], [2.89, 8.26, 5.196], [4.22, 1.683, 6.926], [8.53, 6.611, 8.71], [12.844, 4.042, 0.709], [0.392, 5.694, 9.467]], "Se": [[2.38, 4.493, 3.974], [3.732, 6.631, 6.691], [5.202, 4.385, 10.215], [0.084, 12.45, 11.34], [2.316, 2.902, 7.702], [6.274, 2.908, 6.806], [2.559, 10.169, 8.819], [0.854, 12.594, 6.56], [7.384, 3.722, 12.808], [8.217, 11.076, 7.703], [0.612, 8.883, 5.409], [9.888, 11.194, 11.383], [8.856, 8.841, 0.605], [11.847, 6.993, 10.259], [2.947, 4.438, 12.851], [4.343, 1.152, 12.44], [12.477, 10.158, 0.673], [9.059, 4.313, 9.399], [5.547, 10.71, 1.384], [6.242, 7.295, 8.512], [11.887, 9.818, 8.456], [10.805, 11.484, 5.196], [8.936, 2.564, 2.943], [5.092, 3.147, 2.531], [2.434, 9.839, 12.804], [7.463, 9.153, 4.324], [9.667, 7.073, 6.694], [12.15, 3.809, 3.157], [13.28, 5.626, 7.088], [3.384, 7.785, 2.903], [4.586, 13.034, 8.208], [7.317, 0.879, 10.033], [8.375, 5.832, 3.197], [1.44, 1.62, 1.611], [7.339, 0.207, 0.618], [11.302, 8.137, 3.351], [11.071, 0.447, 8.493], [5.51, 7.367, 12.434], [3.792, 0.942, 4.673], [1.907, 11.502, 2.765], [0.585, 6.351, 1.162], [5.871, 10.595, 10.797], [2.347, 6.699, 10.33], [8.972, 8.043, 10.561], [4.26, 10.384, 5.357], [10.613, 1.652, 12.228], [12.984, 3.635, 10.477], [10.527, 5.021, 0.072], [7.268, 12.868, 4.277]]}}, "structure_relaxed_by_dft": {"cubic_cell_side_angstrom": 13.29, "positions_angstrom": {"Ge": [[6.818, 2.984, 9.143], [3.329, 2.598, 0.999], [12.316, 10.306, 11.494], [10.168, 11.46, 0.55], [0.537, 2.658, 3.95], [11.182, 4.768, 10.983], [7.027, 2.512, 1.602], [11.14, 13.206, 10.694], [2.648, 12.147, 4.985], [4.894, 9.389, 12.745], [11.482, 7.958, 0.742], [3.166, 3.207, 11.242], [8.187, 1.655, 12.148], [10.615, 11.759, 7.486], [2.459, 12.707, 8.958], [7.567, 6.706, 5.475], [13.153, 6.357, 3.36], [8.984, 0.097, 2.749], [8.453, 11.223, 5.372], [6.837, 8.145, 10.63], [2.267, 4.728, 6.337], [8.832, 8.238, 2.693], [1.423, 8.678, 10.767], [0.719, 10.231, 7.401], [3.63, 9.963, 2.831], [2.829, 8.11, 5.262], [4.522, 1.525, 6.77], [8.785, 6.558, 8.662], [12.915, 4.337, 0.615], [0.561, 5.563, 9.457]], "Se": [[2.298, 4.452, 4.024], [3.83, 6.534, 6.696], [5.083, 4.242, 9.953], [0.014, 12.612, 11.309], [2.65, 2.748, 7.619], [6.627, 2.645, 6.756], [2.645, 10.075, 8.8], [0.955, 12.541, 6.657], [7.22, 3.687, 12.847], [8.352, 11.099, 7.735], [0.564, 8.672, 5.642], [9.811, 11.303, 11.177], [8.573, 9.475, 0.676], [12.073, 6.912, 10.255], [3.064, 4.657, 13.2], [3.952, 1.22, 12.468], [12.409, 10.339, 0.751], [9.193, 4.225, 9.397], [5.53, 10.443, 1.547], [6.477, 7.172, 8.482], [11.904, 9.97, 8.443], [10.778, 11.768, 5.104], [8.829, 2.562, 3.054], [5.037, 3.068, 2.689], [2.587, 9.725, 12.677], [7.521, 9.152, 4.518], [9.846, 6.779, 6.586], [11.972, 4.21, 3.016], [0.111, 5.268, 7.117], [3.174, 7.652, 2.97], [4.735, 12.831, 8.006], [7.324, 0.862, 10.103], [7.741, 6.201, 2.984], [1.355, 1.641, 1.84], [7.263, 0.253, 0.663], [11.114, 8.197, 3.297], [11.055, 0.595, 8.392], [5.697, 7.171, 12.476], [3.865, 0.811, 4.543], [1.749, 11.433, 2.928], [0.423, 6.784, 0.962], [6.024, 10.373, 10.887], [2.569, 6.541, 10.208], [9.195, 7.898, 10.608], [4.197, 10.222, 5.306], [10.577, 1.688, 12.184], [13.256, 3.506, 10.544], [10.54, 4.916, 13.202], [7.075, 12.74, 4.283]]}}, "run_times": ["a learned potential's quench at 0.5 K/ps in LAMMPS, 4 melts to a run, 4 runs (400 atoms): 5,133 to 6,353 s each on 4 vCPUs (AMD EPYC).", "a learned potential's quench of 6 small cells in LAMMPS (79 atoms): 232 s on 4 vCPUs (AMD EPYC).", "r²SCAN-D3 relaxation, 6 runs (79 atoms): 91 to 579 s each on 16 vCPUs (AMD EPYC, Intel Xeon).", "r²SCAN-D3 single point, 6 runs (79 atoms): 8 to 23 s each on 16 vCPUs (AMD EPYC, Intel Xeon).", "HSE06 single point, 6 runs (79 atoms): 25 to 39 s each on 16 vCPUs (AMD EPYC, Intel Xeon)."]}